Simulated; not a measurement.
{"reaction": "Si(OCH3)3(CH2CH2CH3) + Si(NH2)4 → Si(NH2)(OCH3)2(CH2CH2CH3) + Si(NH2)3(OCH3)", "site": "Si(NH2)4 stands for an amino group. The surface is silicon nitride.", "what": "Exchange. It breaks Si–O and Si–N, and makes Si–N and Si–O.", "about": "In area-selective deposition, unwanted growth often starts at a few sites or flaws of the surface that should stay bare. This is one first reaction at such a site, of a precursor, a fragment of one, an inhibitor, a co-reactant or a by-product. The second reactant is a small molecule that stands for one site of a surface, and its other groups only cap the bonds that would go on into the solid. It's free in the gas, so it lacks the solid's stiffness, crowding and neighbouring sites, and a cap that bends round and binds can set a value or a trend. Each molecule is taken as a monomer, though some dimerise, as many of Al's do. The entropies and rates are those of two free molecules, so they don't give a chance of sticking to a surface. The reaction was listed by rule, so the same pair may react faster in another way, and its molecules may never have been made. A complex may be held by a cap, and needn't be the lowest. Formulas show which atoms were joined at the start, and no multiple bonds.", "method": {"program": "PySCF 2.15.1, in Gaussian basis sets with density fitting. Elements beyond Kr have scalar-relativistic core potentials, and lighter ones no relativity.", "search": "The learned potential OrbMol-v2 searched each molecule's shapes, conformers and spins. It sought the path from random guesses with the bonds half made, and by drawing the free molecules together, and followed each saddle down on both sides. Isomers of one complex are taken to interconvert freely.", "structures": "The lowest few forms of each molecule and the lowest path's saddles were relaxed in ωB97X-D3(BJ), in def2-TZVP with def2-SVP on C and H. So were that path's intermediates, and the reactants' complex and the deepest one where the potential binds them by over 34 kJ/mol, in one whole spin. That functional also gave the harmonic vibrations (by finite differences), the dipoles, the Mayer bond orders and the Hirshfeld charges, whose free atoms are spherical, spin-restricted Hartree–Fock ones.", "energies": "Single points on those structures in def2-TZVPD, with no counterpoise correction. ωB97M-V is the main method, and each molecule has the spin that is lowest in it. Open shells are unrestricted, and so is a singlet saddle, pair's complex or molecule with a partly filled d shell, where ωB97X-D3(BJ) finds that lower. Those states were tested for stability only in that functional, from which the others start. The d⁰ molecules of Cr, Ru and Os were tested too, unless a doubt says otherwise, but are taken as open shells only where all four functionals prefer that by 8 kJ/mol or more, since exact exchange favours it. Other singlet molecules are restricted and untested. r²SCAN has no exact exchange, and usually puts barriers too low. Spin–orbit coupling is left out, but for the levels of free O, OH and halogen atoms, which are from separate first-order PBE0 runs in our DFT code.", "thermal_terms": "Ideal gases at 1 bar, of rigid rotors with unscaled harmonic vibrations, each in one conformer. The entropy of modes under about 100 cm⁻¹ is damped by Grimme's formula. All the methods share these terms.", "rates": "Transition-state theory from the free reactants over each saddle, with Eckart's tunnelling. That is in series with their meeting, as hard spheres 5 Å across, and with the products' parting, by detailed balance with such a meeting (or for a single product, with its falling apart at kT/h). They're forward rates, in the limit of high pressure, with any complex in a steady state. An error of 10 kJ/mol changes one eightfold at 300 °C. The shared entropies' error can be tenfold too, and isn't in the spread."}, "known_errors": ["Against measurements on small molecules, ωB97M-V missed three of our five marks. Its reaction enthalpies are off by 7 kJ/mol on average (8%) in 27 cases with no transition metal, which passed, and by 20 (24%) in 14 with one, which missed. Its 16 rates of abstraction are off threefold on average, which passed. Its 12 other rates are off twentyfold, and their changes between like cases by 106%, which missed. The worst are its only two of transition metals: Ti(NMe2)4 with NH3 is ten million times too slow, for no known reason, and Fe(CO)4 with H2, which changes spin, 20,000 times too fast. Its 20 activation energies are off by 7 kJ/mol (42%), which missed. In that order CCSD(T), which lacks that Ti case, is off by 6%, 16%, elevenfold, eightfold and 21%. Four more cases have no calculated rate. Nearly all the rates are of silanes and germanes, and none is of Mo, W, Ru, Rh or Ir, nor of an exchange between centres, a silylation, an addition to an oxo or a transfer of O.", "In 47 random cases with a rate, most of them small, a separate search from other random starts gave one over ten times higher in 1 (2%), by 300,000 times, and over ten times lower in 2.", "DFT refines only the potential's lowest saddle for a stage, unless that fails. ", "No site's model was checked against a measurement on a surface. So a small difference between two sites may be chance."], "molecules": {"Si(OCH3)3(CH2CH2CH3)": {"spin": "singlet", "reacting_bonds": ["Si–O 1.64 Å, order 1.21"], "charges_e": ["Si +0.51"], "dipole_D": 1.36, "symmetry_number": 1}, "Si(NH2)4": {"spin": "singlet", "reacting_bonds": ["Si–N 1.72 Å, order 1.18"], "charges_e": ["Si +0.46"], "dipole_D": 0.01, "symmetry_number": 4}, "Si(NH2)(OCH3)2(CH2CH2CH3)": {"spin": "singlet", "reacting_bonds": ["Si–N 1.71 Å, order 1.24"], "charges_e": ["Si +0.49"], "dipole_D": 0.5, "symmetry_number": 1}, "Si(NH2)3(OCH3)": {"spin": "singlet", "reacting_bonds": ["Si–O 1.65 Å, order 1.14"], "charges_e": ["Si +0.49"], "dipole_D": 1.19, "symmetry_number": 1}}, "reaction_enthalpy_at_298_K_kJ_mol": {"ωB97M-V": 0.7, "PW6B95-D3(BJ)": 1.7, "PBE0-D3(BJ)": 0.3, "r²SCAN-D4": 0.7, "range": "1.4 kJ/mol, of values near zero", "signs": "too near zero to tell"}, "of_which_zero_point_kJ_mol": -4.4, "reaction_entropy_at_298_K_J_mol_K": 37.8, "ωB97M-V_reaction_free_energy_at_1_bar_kJ_mol": {"100 °C": -13.4, "200 °C": -17.1, "300 °C": -20.8, "400 °C": -24.5}, "paths": [{"whole_spin": "singlet", "tries": 272, "path": "The lowest found. A lower one may exist.", "stages": [{"saddle_between": "the reactants' complex and an intermediate with both the old and the new bonds, by descents on the potential, whose saddle is like this one", "imaginary_mode_cm-1": "128i", "enthalpy_over_the_free_reactants_at_298_K_kJ_mol": {"ωB97M-V": 66.7, "PW6B95-D3(BJ)": 64.5, "PBE0-D3(BJ)": 67.1, "r²SCAN-D4": 67.5, "range": "3.0 kJ/mol, 5% of their mean size", "signs": "agree"}, "of_which_zero_point_kJ_mol": 14.8, "entropy_at_298_K_J_mol_K": -235.3, "parting": ["Si–O 1.74 Å, order 0.84", "Si–N 1.86 Å, order 0.85"], "forming": ["Si–N 1.99 Å, order 0.71", "Si–O 2.18 Å, order 0.30"], "charge_on_the_first_reactants_atoms_e": -0.11, "structure_Å": "C 0.00 0.00 0.00; H -0.48 -0.21 0.97; H 0.37 -0.96 -0.40; H -0.78 0.37 -0.68; C 1.14 1.00 0.16; H 1.58 1.22 -0.83; H 0.73 1.97 0.52; C 2.26 0.52 1.10; H 1.83 0.27 2.08; H 2.69 -0.41 0.70; Si 3.64 1.78 1.30; O 4.73 1.58 2.56; C 5.79 0.66 2.59; H 6.76 1.16 2.39; H 5.85 0.20 3.59; H 5.66 -0.15 1.85; O 3.38 3.33 0.56; C 3.55 3.68 -0.79; H 4.52 4.20 -0.94; H 2.74 4.36 -1.09; H 3.54 2.79 -1.43; O 4.60 1.17 0.03; C 5.85 1.71 -0.31; H 6.12 2.59 0.29; H 6.65 0.95 -0.18; H 5.86 2.01 -1.38; N 3.08 5.96 1.19; H 3.82 6.02 0.51; H 2.23 6.35 0.82; Si 3.00 4.61 2.28; N 2.62 2.83 2.65; H 2.87 2.57 3.60; H 1.63 2.66 2.53; N 4.55 4.61 3.01; H 5.03 3.75 3.21; H 5.16 5.41 2.95; N 1.57 5.17 3.09; H 1.42 6.16 3.20; H 1.17 4.67 3.86"}, {"saddle_between": "an intermediate with both the old and the new bonds and the products' complex, by descents in DFT", "imaginary_mode_cm-1": "92i", "enthalpy_over_the_free_reactants_at_298_K_kJ_mol": {"ωB97M-V": 67.6, "PW6B95-D3(BJ)": 66.7, "PBE0-D3(BJ)": 67.8, "r²SCAN-D4": 69.1, "range": "2.4 kJ/mol, 4% of their mean size", "signs": "agree"}, "of_which_zero_point_kJ_mol": 8.5, "entropy_at_298_K_J_mol_K": -203.0, "parting": ["Si–O 2.63 Å, order 0.10", "Si–N 2.13 Å, order 0.48"], "forming": ["Si–N 1.77 Å, order 1.02", "Si–O 1.74 Å, order 0.89"], "charge_on_the_first_reactants_atoms_e": -0.02, "structure_Å": "C 0.00 0.00 0.00; H -0.47 -0.22 -0.97; H 1.09 -0.14 -0.13; H -0.17 1.06 0.22; C -0.54 -0.90 1.11; H -0.06 -0.62 2.06; H -1.62 -0.72 1.26; C -0.31 -2.40 0.84; H 0.77 -2.59 0.70; H -0.62 -3.00 1.71; Si -1.21 -3.08 -0.63; O -1.45 -4.68 -0.39; C -1.94 -5.58 -1.37; H -1.34 -6.50 -1.33; H -2.99 -5.82 -1.16; H -1.86 -5.16 -2.39; O -3.26 -2.90 1.02; C -3.37 -3.44 2.31; H -4.39 -3.35 2.71; H -3.07 -4.50 2.33; H -2.69 -2.88 2.98; O -0.33 -2.91 -2.02; C 0.92 -3.56 -2.20; H 0.85 -4.64 -2.00; H 1.69 -3.13 -1.53; H 1.25 -3.41 -3.24; N -4.88 -3.47 -1.94; H -4.75 -2.84 -2.71; H -4.92 -4.43 -2.25; Si -4.39 -3.10 -0.28; N -2.66 -2.19 -1.13; H -2.74 -1.29 -0.68; H -2.71 -2.06 -2.14; N -5.29 -1.63 -0.04; H -6.19 -1.55 -0.48; H -5.29 -1.20 0.88; N -4.97 -4.65 0.28; H -4.88 -4.97 1.23; H -5.80 -5.03 -0.15"}], "lowest_complexes_found": [{"what": "the products' complex", "enthalpy_over_the_free_reactants_at_298_K_kJ_mol": {"ωB97M-V": -35.9, "PW6B95-D3(BJ)": -34.1, "PBE0-D3(BJ)": -35.9, "r²SCAN-D4": -35.3, "range": "1.8 kJ/mol, 5% of their mean size", "signs": "agree"}, "entropy_at_298_K_J_mol_K": -172.7, "parting": ["Si–O 3.47 Å, order 0.00", "Si–N 3.77 Å, order 0.00"], "forming": ["Si–N 1.71 Å, order 1.26", "Si–O 1.66 Å, order 1.05"], "charge_on_the_first_reactants_atoms_e": -0.04}, {"what": "an intermediate with both the old and the new bonds", "enthalpy_over_the_free_reactants_at_298_K_kJ_mol": {"ωB97M-V": 41.7, "PW6B95-D3(BJ)": 37.2, "PBE0-D3(BJ)": 41.6, "r²SCAN-D4": 44.4, "range": "7.2 kJ/mol, 17% of their mean size", "signs": "agree"}, "entropy_at_298_K_J_mol_K": -215.8, "parting": ["Si–O 1.88 Å, order 0.65", "Si–N 1.87 Å, order 0.76"], "forming": ["Si–N 1.87 Å, order 0.83", "Si–O 1.95 Å, order 0.52"], "charge_on_the_first_reactants_atoms_e": -0.1}]}], "rates": {"°C": [100, 200, 300, 400], "log10_rate_constant_cm3_per_molecule_and_s": {"ωB97M-V": [-28.0, -25.8, -24.3, -23.3], "PW6B95-D3(BJ)": [-27.7, -25.6, -24.1, -23.1], "PBE0-D3(BJ)": [-28.1, -25.9, -24.4, -23.3], "r²SCAN-D4": [-28.1, -25.9, -24.4, -23.3], "range": [0.4, 0.3, 0.3, 0.2]}, "ωB97M-V_log10_chance_per_collision": [-18.5, -16.3, -14.9, -13.9], "ωB97M-V_limited_at_300_°C_by": "a saddle", "ωB97M-V_tunnelling_factor_at_the_highest_saddle": [1.0, 1.0, 1.0, 1.0]}, "doubts": ["Some of these results are doubtful; see the notes after them."], "notes_on_the_results": {"doubts": ["DFT didn't confirm the potential's lowest saddle for a stage of the singlet path, so the one given is from its next, which was up to 39 kJ/mol higher."]}, "run_times": ["search over shapes, conformers and spins, with the learned potential OrbMol-v2 (26 atoms): 118 s on 16 vCPUs (AMD EPYC).", "ωB97X-D3(BJ) relaxations and vibrations, and single points in four functionals, in PySCF, 4 runs (13 to 26 atoms): 249 to 1,726 s each on 8 vCPUs (AMD EPYC).", "search over shapes, conformers and spins, with the learned potential OrbMol-v2, 3 runs (13 to 24 atoms): 44 to 177 s each on 4 vCPUs (AMD EPYC).", "search for a reaction's path, with the learned potential OrbMol-v2, 2 runs (39 atoms): 2,386 to 3,702 s each on 16 vCPUs (AMD EPYC, Intel Xeon).", "ωB97X-D3(BJ) saddle search and vibrations, and single points in four functionals, in PySCF, 2 runs (39 atoms): 12,650 to 22,973 s each on 32 vCPUs (AMD EPYC).", "ωB97X-D3(BJ) relaxation of a complex, its vibrations, and single points in four functionals, in PySCF, 2 runs (39 atoms): 4,573 to 5,306 s each on 32 vCPUs (AMD EPYC)."]}